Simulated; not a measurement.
{"property": "binding of a point defect to a dislocation", "host": "Au", "host_structure": "fcc", "dislocation": "1/2⟨110⟩ edge dislocation", "burgers_vector": "1/2⟨110⟩, 2.89 Å long", "line": "⟨112⟩", "glide_plane": "{111}", "defect": "Sc in place of Au", "series": ["Substitutes for Au, and its vacancy, at the 1/2⟨110⟩ edge dislocation in Au, by defect", "Sc in place of Au at the dislocations of Au, by dislocation", "Substitutional Sc at the 1/2⟨110⟩ edge dislocation in fcc elements, by host"], "definition": "The defect's energy in the perfect crystal less that at its best place found at the core, each over the same cell without it, so that a positive value means attraction. The defect is defined by the atoms added and removed, and may take any shape.", "cell": "A periodic cell of 744 atoms, 10.0 Å long along the line, has two straight dislocations of opposite sign. Each lies 26 Å from the nearest other, and the cell was strained to cancel its mean normal stresses across the line, which leaves shear stresses of up to 0.5 GPa. Like dislocations repeat every 45 Å on a glide plane, which makes a split or spread core narrower than a lone one. One dislocation takes the defect.", "method": "Plane-wave PAW DFT in our DFT code, at 0 K, with no vibrations or spin–orbit coupling. Every run has a cutoff of 330 eV (the middle of its fade, and below the program's default for many elements), with our DFT code's larger frozen core for Au, and Gaussian smearing of 0.25 eV. PBEsol relaxed the structures, at its own lattice. The values in r²SCAN and RPBE are single points on those, scaled to each one's own volume. Each supercell's energy follows our DFT code's search for lower electronic states, magnetic ones included. The reference is a perfect supercell of 288 atoms with the same length along the line. Forces are under 0.02 eV/Å, with the atoms over 12 Å across the line from the defect held, on a 1×1×2 k-mesh that is shifted by a quarter step. Half-shifted meshes of 2×2×6 and 3×3×6 in the two cells, run from the same moments with no new search, change PBEsol's binding by +0.04 eV, which is added to each method's value. They also decide between places within 0.08 eV.", "search": "At the core the learned potential PET-MAD made 38 relaxations, from unlike sites and from random leaps. DFT relaxed 6 structures: the lowest of those and some sites picked for their strain or bonding. The perfect crystal was searched likewise, with 1 in DFT.", "known_errors": "This kind of calculation narrowly missed its check against measurements. r²SCAN gave 9 of 13 bindings within a factor of 1.5 (median error 18%), while H in Al, N in Fe, O in Ta and Ag in Al were 36 to 70% too weak. Differences between like cases had 13 of 16 signs right, but a median error of 53%, where 50% was allowed. That covers only the hosts Al, Fe, Ni, Cu, Ag, Ta and W. In a test with embedded-atom potentials, this cell bound a vacancy 16% more strongly in Al and 26% more strongly in Cu than a cell over twice as wide. In 5 DFT repeats, a line at least half as long again changed the binding by 0.015 eV (3%) on average. In 11 random cases, a search twice as wide and from another seed changed none by over 0.03 eV (3%). On nine bindings in Al, Cu, Mo and W, eight of them in smaller cells, r²SCAN in VASP differed by 0.012 eV (2%) on average, and by at most 0.035 eV (9%). On 27 in Al, Nb and Ta it differed by 0.029 eV (4%) on average, and most for Fe, whose moments differed too: by 0.12 eV (14%) in Ta, and by 0.23 eV in Nb, where our DFT code found no binding. In 58 tests of r²SCAN, PBEsol and RPBE on small cells, these settings gave forces within 0.5% of those at 600 eV with the default cores.", "binding_energy_eV": {"PBEsol": 0.07, "r²SCAN": 0.09, "RPBE": 0.08}, "agreement": "All find attraction. They span 0.02 eV, or 25% of their mean size.", "by_place": {"about": "PBEsol's binding at each unlike place that it relaxed, on the relaxations' mesh, plus the finer meshes' change of the best place's binding. So the other rows can be 0.1 eV off.", "columns": ["x from the core's middle (Å)", "y", "the clean site's volume (% over the crystal's)", "nearest atoms", "binding (eV)"], "rows": [[0.0, 1.5, 4.0, "12 Au at 2.80–3.04 Å", 0.07], [-1.6, 1.5, 4.3, "12 Au at 2.80–3.06 Å", 0.06], [-4.7, 1.5, 5.3, "13 Au at 2.79–3.36 Å", 0.05], [15.3, -0.4, 0.0, "12 Au at 2.85–2.90 Å", -0.01, "between the dislocations"], [-4.2, -0.8, -1.4, "12 Au at 2.76–3.28 Å", -0.15], [-5.5, -0.8, -1.3, "11 Au at 2.76–2.93 Å", -0.15]]}, "structures_in_PBEsol": {"about": "Of the main states. Atoms are given in Å from the guest, with z along the line, and at the core y normal to {111}. The crystal's nearest neighbours are 2.89 Å apart. A Löwdin charge depends on its basis, and suits only a comparison of the two places.", "clean_core": {"atoms_unlike_the_crystal's_by_common_neighbour_analysis_in_5.00_ang_of_line": {"hcp": 10, "other": 9}}, "at_the_core": {"ang_from_the_core's_middle": 1.5, "side": "away from the extra half-plane (stretched)", "clean_site's_Voronoi_volume_percent_over_the_crystal's": 4.0, "nearest_atoms": "12 Au at 2.80–3.04 Å", "ang_off_its_site": 0.03, "host_atoms_that_moved_over_0.3_bonds": 0, "Lowdin_charge_e": 0.22, "moment_added_to_the_cell_muB": 0.0, "atoms": ["Sc 0.00 0.00 0.00", "Au 0.01 -2.33 -1.56", "Au 1.52 2.28 0.71", "Au -1.52 2.29 0.71", "Au 0.00 2.28 -1.76", "Au -1.37 -2.34 0.98", "Au 1.38 -2.34 0.97", "Au -1.55 0.03 2.50", "Au 1.53 0.02 -2.51", "Au 1.55 0.03 2.50", "Au -1.53 0.03 -2.51", "Au 3.04 0.02 -0.02", "Au -3.04 0.04 -0.03", "Au -2.75 -2.36 -1.47", "Au 2.76 -2.37 -1.47", "Au 0.00 2.29 3.21", "Au 0.01 -2.34 3.46", "Au 3.07 2.28 -1.81", "Au -3.07 2.29 -1.81"]}, "in_the_perfect_crystal": {"nearest_atoms": "12 Au at 2.87–2.88 Å", "ang_off_its_site": 0.0, "host_atoms_that_moved_over_0.3_bonds": 0, "Lowdin_charge_e": 0.18, "moment_added_to_the_cell_muB": 0.0, "atoms": ["Sc 0.00 0.00 0.00", "Au -1.43 0.00 2.49", "Au 1.44 0.00 2.49", "Au 2.87 0.00 0.00", "Au 1.44 -2.34 -0.83", "Au -1.44 0.00 -2.49", "Au 0.00 -2.35 1.66", "Au -1.44 2.35 0.83", "Au 1.44 0.00 -2.49", "Au -2.87 0.00 0.00", "Au -1.44 -2.35 -0.83", "Au 0.00 2.35 -1.66", "Au 1.44 2.35 0.83", "Au -2.89 -2.36 1.66", "Au 2.89 -2.36 1.67", "Au -2.89 2.36 -1.67", "Au 0.00 2.36 3.34", "Au 0.00 -2.36 -3.34", "Au 2.89 2.36 -1.67"]}}, "run_times": ["PBEsol relaxation of the host alone in the dipole's cell, with a search for lower electronic states, in our DFT code (744 atoms): 308 s on one H100.", "a search of a defect's sites and shapes, with the learned potential PET-MAD, 2 runs (288 to 744 atoms): 111 to 144 s each on 16 vCPUs (AMD EPYC).", "PBEsol relaxation of the defect in the dipole's cell, with a search for lower electronic states, in our DFT code, 6 runs (744 atoms): 285 to 302 s each on one H100.", "PBEsol single point of the host alone in the dipole's cell, on a finer mesh, in our DFT code (744 atoms): 249 s on one H100.", "PBEsol single point of the defect in the dipole's cell, on a finer mesh, in our DFT code, 3 runs (744 atoms): 211 to 356 s each on one H100.", "r²SCAN single point of the defect in the dipole's cell, with a search for lower electronic states, in our DFT code (744 atoms): 391 s on one H100.", "r²SCAN single point of the host alone in the dipole's cell, with a search for lower electronic states, in our DFT code (744 atoms): 338 s on one H100.", "RPBE single point of the defect in the dipole's cell, with a search for lower electronic states, in our DFT code (744 atoms): 261 s on one H100.", "RPBE single point of the host alone in the dipole's cell, with a search for lower electronic states, in our DFT code (744 atoms): 200 s on one H100.", "PBEsol relaxation of the host alone in the perfect supercell, with a search for lower electronic states, in our DFT code (288 atoms): 30 s on one H100.", "PBEsol relaxation of the defect in the perfect supercell, with a search for lower electronic states, in our DFT code (288 atoms): 46 s on one H100.", "PBEsol single point of the host alone in the perfect supercell, on a finer mesh, in our DFT code (288 atoms): 30 s on one H100.", "PBEsol single point of the defect in the perfect supercell, on a finer mesh, in our DFT code (288 atoms): 38 s on one H100.", "r²SCAN single point of the defect in the perfect supercell, with a search for lower electronic states, in our DFT code (288 atoms): 46 s on one H100.", "r²SCAN single point of the host alone in the perfect supercell, with a search for lower electronic states, in our DFT code (288 atoms): 42 s on one H100.", "RPBE single point of the defect in the perfect supercell, with a search for lower electronic states, in our DFT code (288 atoms): 33 s on one H100.", "RPBE single point of the host alone in the perfect supercell, with a search for lower electronic states, in our DFT code (288 atoms): 31 s on one H100."]}